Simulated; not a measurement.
{"material": "P4/ncc Sr₃SiO₅(101) on Fm-3m HfO₂(111)", "family": "junctions of semiconductors and insulators", "design": {"substrate": "HfO2 Fm-3m", "film": "Sr3SiO5", "fit": 1}, "method": "One abrupt interface between two stoichiometric slabs in vacuum, at 0 K, with the film strained to the substrate. Indices are on the axes of each space group's standard setting. Each crystal was relaxed beforehand in r²SCAN+rVV10 in VASP. The learned potential PET-MAD ranked its faces and endings, and with D3 chose the arrangement, and but for magnetic metals and some other magnets set the film's thinning and inner displacements and each slab's far face, which DFT holds as they are. r²SCAN+rVV10 in our DFT code (PAW, 480 eV, dipole correction) relaxed up to 6 Å on each side of the interface, and the same atoms of each slab alone, for up to three pairs of endings. The values are those of the pair with the highest work of separation less the cost of its two cuts, which is the potential's less what the bare slabs gain in DFT. Band edges are those of the unstrained bulk crystals in HSE06, plus any spin–orbit shift from r²SCAN in VASP, lined up by the atoms' potentials in each slab's middle, and followed to the interface along any field there.", "check_against_measurements": {"summary": "The valence offsets were compared with published measurements on 103 pairs, whatever face was measured, and the conduction offsets on 40, many of them derived from measured gaps. They were 0.91 and 0.93 eV off (root mean square). Half of the valence offsets were within 0.38 eV, but 19 missed by over 1 eV, and the worst by 3.9 eV. Sorted afterwards, those with a face that is said to be made neutral by a partly filled plane, or with a warning of a field, did no better than predicting no change, and those with a gap of over 6 eV were about 1.2 eV off. The work and the dipole are unchecked. About a fifth of the library was added after this comparison: most of its magnets, ordered alloys and semimetals, every crystal of over 24 atoms, and those with Pr, Nd or a noble gas.", "properties": {"valence offset": {"bar": "missed, with a mean error in a change of 0.92 eV, against a bar of 0.35 and 1.76 for predicting no change", "least_change_taken_as_resolved": "0.95 eV"}, "conduction offset": {"bar": "missed, with a mean error in a change of 0.70 eV, against a bar of 0.35 and 1.42 for predicting no change", "least_change_taken_as_resolved": "0.95 eV"}}}, "known_limit": "Our DFT code often warns that a k-mesh, which is shifted off Γ, lacks the crystal's symmetry. For 107 bulk crystals with that warning, the HSE06 gaps were within 0.1 eV of VASP's. Its effect on the slabs is untested.", "warnings": ["Only those faces of Sr₃SiO₅ that have small cells were tried, so it may have one of lower energy.", "Nothing tests how far the two crystals would react in time, or whether this interface could be grown. Other faces, endings or oxygen contents can give very different values."], "caution": "Some of these results are doubtful; see the notes after them.", "substrate": {"formula": "HfO2", "space_group": "Fm-3m", "lattice_lengths_A": [5.038, 5.038, 5.038], "face": "(111)", "cells_in_the_ending": 1, "outer_planes_before_relaxing": "O, Hf at 0.7 Å, O at 1.5 Å, O at 2.9 Å", "on_the_relaxed_bare_face": "each element's outermost atom lies at a depth of 0.0 Å for O and 0.8 Å for Hf", "hse06_gap_eV": 5.43, "r2scan_rvv10_gap_without_spin_orbit_coupling_eV": 4.29, "spin_orbit_coupling_included": true, "bare_ionisation_energy_eV": 7.86, "bare_electron_affinity_eV": 2.43}, "film": {"formula": "Sr3SiO5", "space_group": "P4/ncc", "lattice_lengths_A": [6.902, 6.902, 10.787], "face": "(101)", "cells_in_the_ending": 1, "outer_planes_before_relaxing": "O₃, Sr₂O at 1.1 Å, Sr₂Si₂O₂ at 1.4 Å, Sr₂O at 1.8 Å (the cut goes through a plane of O₄, and leaves it partly filled, with O₃)", "on_the_relaxed_bare_face": "each element's outermost atom lies at a depth of 0.0 Å for O, 0.5 Å for Sr and 1.0 Å for Si", "note": "The lattice lengths are the unstrained crystal's, and the bare levels the strained film's.", "hse06_gap_eV": 5.61, "r2scan_rvv10_gap_without_spin_orbit_coupling_eV": 4.64, "spin_orbit_coupling_included": true, "bare_ionisation_energy_eV": 5.76, "bare_electron_affinity_eV": 0.15}, "fit": "1 cell of Sr₃SiO₅(101) on 8 of HfO₂(111), with [010] along [10-1], in 87.9 Å² and 294 atoms; the film is strained by +3.2% and −3.6% in the plane and +0.4% along its normal", "values": {"valence_offset_eV": 0.47, "conduction_offset_eV": 0.65, "work_of_separation_J_per_m2": 1.75, "shortest_distance_across_A": 1.98, "interface_dipole_eV": -1.63, "alignment": "staggered (type II), with the lower conduction edge in HfO₂ and the higher valence edge in Sr₃SiO₅"}, "standard_errors": {"work_of_separation_J_per_m2": 0.03, "valence_offset_eV": 0.06, "conduction_offset_eV": 0.06, "interface_dipole_eV": 0.09, "shortest_distance_across_A": 0.02}, "definitions": {"valence_offset_eV": "The film's valence edge less the substrate's.", "conduction_offset_eV": "The film's conduction edge less the substrate's.", "work_of_separation_J_per_m2": "The energy to part the interface into two relaxed slabs, with the film still strained.", "shortest_distance_across_A": "The shortest distance between an atom of the substrate and one of the film.", "interface_dipole_eV": "How far joining raises the film's levels against the substrate's, from where a common vacuum level puts them.", "standard_errors": "Rough allowances for tied endings, a field in a slab, charge in r²SCAN's bands or a semimetal's gap on the k-mesh. They aren't statistical, and leave out the method's own error."}, "search": ["the learned potential PET-MAD, with D3's dispersion, relaxed 32 placings of 2 pairs of endings, and has a work of separation of 1.84 J/m² for this one", "HfO₂ ends, before relaxing and in one cell of its face, in O, Hf at 0.7 Å, O at 1.5 Å, O at 2.9 Å", "Sr₃SiO₅ ends, before relaxing and in one cell of its face, in O₃, Sr₂O at 1.1 Å, Sr₂Si₂O₂ at 1.4 Å, Sr₂O at 1.8 Å (the cut goes through a plane of O₄, and leaves it partly filled, with O₃)"], "other_endings": ["in the same DFT with Sr₃SiO₅ ending in O₂, O at 0.5 Å, Sr₂O at 1.2 Å, Sr₂Si₂O₂ at 1.6 Å (the cut goes through a plane of O₄, and leaves it partly filled, with O₂), which ranks 0.04 J/m² behind: valence offset +0.35 eV, conduction offset +0.53 eV, dipole −1.82 eV and work of separation 1.80 J/m², with a bare ionisation energy of 5.69 eV for Sr₃SiO₅ and O–Hf nearest across (its joined cell's furthest atom, of O, moved 1.02 Å)", "another pair of endings ties with the first, in this ranking or in the potential's alone, so its values could have come first"], "bonding": "shortest distance across 1.98 Å (O–Hf, the film's atom first); contacts within 1.17 times their covalent radii and 0.7 Å of both atoms' shortest: O–Hf 4.5 per nm² at 1.98–2.14 Å, Sr–O 12.5 per nm² at 2.46–2.99 Å", "structure": {"cell_A": [[7.125, 0.0, 0.0], [0.0, 12.34, 0.0], [0.0, 0.0, 53.76]], "symbols": "O Hf O O Hf O O Hf O O Hf O O Hf O O Hf O O Hf O O Hf O O Hf O O Hf O O Hf O O Hf O O Hf O O Hf O O Hf O O Hf O O Hf O O Hf O O Hf O O Hf O O Hf O O Hf O O Hf O O Hf O O Hf O O Hf O O Hf O O Hf O O Hf O O Hf O O Hf O O Hf O O Hf O O Hf O O Hf O O Hf O O Hf O O Hf O O Hf O O Hf O O Hf O O Hf O O Hf O O Hf O O Hf O O Hf O O Hf O O Hf O O Hf O O Hf O O Hf O O Hf O O Hf O O Hf O O Hf O O Hf O O O O Sr Sr O O Sr Si Si Sr O O Sr Sr O O O O O O Sr Sr O O Sr Si Si Sr O O Sr Sr O O O O O O Sr Sr O O Sr Si Si Sr O O Sr Sr O O O O O O Sr Sr O O Sr Si Si Sr O O Sr Sr O O O O O O Sr Sr O O Sr Si Si Sr O O Sr Sr O O O O O O Sr Sr O O Sr Si Si Sr O O Sr Sr O O O O O O Sr Sr O O Sr Si Si Sr O O Sr Sr O O O", "substrate_atoms": 168, "positions_from_the_learned_potential_A": [[0.0, 2.06, 6.85], [7.12, 12.33, 7.65], [1.78, 1.03, 8.39], [0.0, 12.34, 9.79], [1.78, 1.03, 10.53], [7.12, 2.06, 11.26], [1.78, 1.03, 12.72], [0.0, 2.06, 13.45], [0.0, 0.0, 14.18], [0.0, 2.06, 15.63], [0.0, 0.0, 16.36], [1.78, 1.03, 17.09], [0.0, 0.0, 18.54], [1.78, 1.03, 19.27], [0.0, 2.06, 20.0], [1.85, 1.0, 21.56], [7.08, 2.06, 22.13], [6.96, 0.15, 23.0], [0.25, 1.93, 25.04], [0.11, 12.26, 25.32], [2.14, 0.54, 26.41], [3.56, 2.06, 6.85], [3.56, 12.33, 7.65], [5.34, 1.03, 8.39], [3.56, 12.34, 9.79], [5.34, 1.03, 10.53], [3.56, 2.06, 11.26], [5.34, 1.03, 12.72], [3.56, 2.06, 13.45], [3.56, 0.0, 14.18], [3.56, 2.06, 15.63], [3.56, 0.0, 16.36], [5.34, 1.03, 17.09], [3.56, 0.0, 18.54], [5.34, 1.03, 19.27], [3.56, 2.06, 20.0], [5.29, 1.08, 21.41], [3.62, 2.01, 22.23], [3.78, 12.11, 23.01], [3.0, 1.74, 24.14], [3.59, 12.26, 25.09], [5.07, 1.11, 25.7], [1.78, 5.14, 6.85], [1.78, 3.08, 7.65], [3.56, 4.11, 8.39], [1.78, 3.08, 9.79], [3.56, 4.11, 10.53], [1.78, 5.14, 11.26], [3.56, 4.11, 12.72], [1.78, 5.14, 13.45], [1.78, 3.09, 14.18], [1.78, 5.14, 15.63], [1.78, 3.09, 16.36], [3.56, 4.11, 17.09], [1.78, 3.09, 18.54], [3.56, 4.11, 19.27], [1.78, 5.14, 20.0], [3.61, 4.03, 21.6], [1.81, 5.22, 22.16], [1.5, 3.26, 22.95], [1.99, 5.27, 24.39], [1.85, 3.23, 24.96], [3.64, 3.74, 25.73], [0.0, 8.23, 6.85], [7.12, 6.16, 7.65], [1.78, 7.2, 8.39], [0.0, 6.17, 9.79], [1.78, 7.2, 10.53], [7.12, 8.23, 11.26], [1.78, 7.2, 12.72], [0.0, 8.23, 13.45], [0.0, 6.17, 14.18], [0.0, 8.23, 15.63], [0.0, 6.17, 16.36], [1.78, 7.2, 17.09], [0.0, 6.17, 18.54], [1.78, 7.2, 19.27], [0.0, 8.23, 20.0], [1.72, 7.22, 21.41], [7.11, 8.23, 22.21], [0.08, 6.13, 23.0], [6.98, 8.33, 24.32], [0.1, 6.28, 25.1], [1.73, 7.34, 25.93], [5.35, 5.14, 6.85], [5.34, 3.08, 7.65], [0.0, 4.11, 8.39], [5.34, 3.08, 9.79], [7.12, 4.11, 10.53], [5.34, 5.14, 11.26], [7.12, 4.11, 12.72], [5.34, 5.14, 13.45], [5.34, 3.09, 14.18], [5.34, 5.14, 15.63], [5.34, 3.09, 16.36], [7.12, 4.11, 17.09], [5.34, 3.09, 18.54], [0.0, 4.11, 19.27], [5.34, 5.14, 20.0], [7.03, 4.14, 21.4], [5.36, 5.13, 22.25], [5.46, 2.98, 23.17], [5.33, 5.31, 24.49], [5.62, 3.13, 25.46], [0.2, 4.37, 25.84], [3.56, 8.23, 6.85], [3.56, 6.16, 7.65], [5.34, 7.2, 8.39], [3.56, 6.17, 9.79], [5.34, 7.2, 10.53], [3.56, 8.23, 11.26], [5.34, 7.2, 12.72], [3.56, 8.23, 13.45], [3.56, 6.17, 14.18], [3.56, 8.23, 15.63], [3.56, 6.17, 16.36], [5.34, 7.2, 17.09], [3.56, 6.17, 18.54], [5.34, 7.2, 19.27], [3.56, 8.23, 20.0], [5.46, 7.13, 21.47], [3.64, 8.21, 22.09], [3.57, 6.25, 22.81], [3.96, 8.06, 24.79], [3.61, 6.08, 25.27], [5.93, 7.16, 26.49], [1.78, 11.31, 6.85], [1.78, 9.25, 7.65], [3.56, 10.28, 8.39], [1.78, 9.25, 9.79], [3.56, 10.28, 10.53], [1.78, 11.31, 11.26], [3.56, 10.28, 12.72], [1.78, 11.31, 13.45], [1.78, 9.26, 14.18], [1.78, 11.31, 15.63], [1.78, 9.26, 16.36], [3.56, 10.28, 17.09], [1.78, 9.26, 18.54], [3.56, 10.28, 19.27], [1.78, 11.31, 20.0], [3.48, 10.3, 21.37], [1.87, 11.31, 22.19], [2.0, 9.1, 23.04], [1.66, 11.32, 24.29], [1.96, 9.21, 25.08], [3.45, 10.28, 25.97], [5.35, 11.31, 6.85], [5.34, 9.25, 7.65], [0.0, 10.28, 8.39], [5.34, 9.25, 9.79], [7.12, 10.28, 10.53], [5.34, 11.31, 11.26], [7.12, 10.28, 12.72], [5.34, 11.31, 13.45], [5.34, 9.26, 14.18], [5.34, 11.31, 15.63], [5.34, 9.26, 16.36], [7.12, 10.28, 17.09], [5.34, 9.26, 18.54], [0.0, 10.28, 19.27], [5.34, 11.31, 20.0], [0.15, 10.27, 21.56], [5.44, 11.28, 22.18], [5.28, 9.3, 22.71], [5.63, 11.07, 24.73], [5.5, 9.22, 25.55], [0.53, 9.93, 26.27], [0.3, 12.02, 46.77], [2.48, 2.24, 46.91], [3.86, 6.5, 46.65], [3.71, 9.07, 46.14], [0.4, 2.91, 46.4], [1.48, 5.12, 46.04], [4.87, 11.21, 46.22], [6.3, 6.39, 45.71], [2.45, 6.41, 45.82], [6.06, 12.33, 45.94], [2.67, 0.22, 45.99], [1.52, 7.76, 46.06], [5.47, 1.51, 45.91], [3.88, 3.64, 45.87], [0.3, 9.82, 45.45], [6.53, 11.98, 44.39], [5.95, 4.37, 44.68], [2.93, 6.32, 44.25], [5.38, 8.49, 44.49], [2.4, 10.15, 44.42], [1.1, 2.24, 44.07], [4.6, 11.01, 43.33], [1.1, 4.76, 43.35], [3.16, 0.63, 43.39], [7.01, 6.91, 43.14], [5.84, 1.99, 43.27], [6.0, 8.18, 42.99], [2.34, 2.0, 43.05], [2.31, 8.16, 42.82], [3.37, 3.26, 43.18], [6.83, 9.51, 42.58], [4.58, 5.31, 42.66], [1.0, 11.63, 42.61], [4.89, 7.82, 41.85], [5.96, 0.1, 41.67], [1.71, 1.82, 41.54], [6.66, 4.08, 41.52], [2.41, 5.79, 41.39], [3.47, 10.42, 41.21], [3.73, 0.52, 40.43], [0.17, 6.67, 40.44], [1.65, 8.61, 40.43], [4.83, 2.66, 40.11], [5.97, 10.06, 40.16], [2.37, 10.01, 40.06], [5.94, 3.84, 40.07], [2.41, 3.8, 39.98], [1.26, 11.2, 40.03], [5.21, 5.25, 39.71], [3.73, 7.19, 39.7], [0.16, 1.0, 39.71], [7.03, 3.44, 38.92], [5.97, 8.06, 38.75], [3.09, 9.78, 38.61], [5.27, 12.04, 38.6], [2.39, 1.42, 38.47], [1.33, 6.04, 38.29], [4.63, 2.29, 37.52], [1.07, 8.48, 37.51], [3.15, 4.23, 37.51], [7.09, 10.62, 37.19], [5.95, 5.68, 37.25], [5.99, 11.81, 37.15], [2.43, 5.64, 37.14], [2.39, 11.76, 37.06], [3.54, 6.82, 37.11], [6.72, 0.87, 36.78], [4.64, 8.96, 36.79], [1.07, 2.81, 36.78], [4.89, 11.4, 36.01], [5.96, 3.69, 35.83], [1.71, 5.4, 35.7], [6.66, 7.66, 35.68], [2.41, 9.38, 35.55], [3.47, 1.66, 35.37], [3.73, 4.11, 34.59], [0.17, 10.26, 34.6], [1.65, 12.19, 34.59], [4.83, 6.24, 34.27], [5.97, 1.31, 34.32], [2.37, 1.26, 34.22], [5.94, 7.43, 34.23], [2.41, 7.38, 34.14], [1.26, 2.44, 34.19], [5.21, 8.83, 33.87], [3.73, 10.77, 33.86], [0.16, 4.58, 33.87], [7.03, 7.03, 33.09], [5.97, 11.65, 32.91], [3.09, 1.02, 32.78], [5.27, 3.29, 32.76], [2.37, 5.02, 32.69], [1.29, 9.69, 32.28], [4.62, 5.93, 31.7], [1.0, 12.14, 31.6], [3.13, 7.85, 31.78], [6.98, 1.88, 31.18], [5.99, 9.33, 31.49], [5.9, 3.09, 31.26], [2.51, 9.26, 31.27], [2.39, 3.05, 31.15], [3.64, 10.41, 31.34], [6.65, 4.49, 30.87], [4.59, 0.25, 30.93], [1.12, 6.4, 30.99], [4.69, 2.72, 30.24], [5.9, 7.41, 29.94], [2.05, 9.04, 29.71], [6.65, 10.96, 29.69], [2.2, 0.81, 29.75], [3.29, 5.47, 29.79], [3.99, 7.89, 28.63], [0.35, 1.85, 28.53], [2.06, 3.59, 28.37], [5.45, 9.69, 27.64], [5.92, 5.18, 28.43], [2.45, 5.16, 28.42], [5.83, 11.17, 28.29], [2.14, 11.23, 28.22], [1.1, 6.04, 28.51], [4.47, 11.96, 28.55], [3.76, 1.9, 27.94], [0.33, 8.26, 28.13], [6.82, 12.11, 27.38], [5.74, 3.09, 27.43], [3.51, 5.81, 27.31]], "relaxed_positions_A": [[0.0, 2.06, 6.85], [7.12, 12.33, 7.65], [1.78, 1.03, 8.39], [0.0, 12.34, 9.79], [1.78, 1.03, 10.53], [7.12, 2.06, 11.26], [1.78, 1.03, 12.72], [0.0, 2.06, 13.45], [0.0, 0.0, 14.18], [0.0, 2.06, 15.63], [0.0, 0.0, 16.36], [1.78, 1.03, 17.09], [0.0, 0.0, 18.54], [1.78, 1.03, 19.27], [0.0, 2.06, 20.0], [1.84, 1.0, 21.55], [7.08, 2.06, 22.14], [6.97, 0.15, 22.99], [0.25, 1.93, 25.0], [0.1, 12.27, 25.33], [2.14, 0.55, 26.41], [3.56, 2.06, 6.85], [3.56, 12.33, 7.65], [5.34, 1.03, 8.39], [3.56, 12.34, 9.79], [5.34, 1.03, 10.53], [3.56, 2.06, 11.26], [5.34, 1.03, 12.72], [3.56, 2.06, 13.45], [3.56, 0.0, 14.18], [3.56, 2.06, 15.63], [3.56, 0.0, 16.36], [5.34, 1.03, 17.09], [3.56, 0.0, 18.54], [5.34, 1.03, 19.27], [3.56, 2.06, 20.0], [5.29, 1.08, 21.41], [3.63, 2.01, 22.24], [3.77, 12.11, 23.0], [2.99, 1.73, 24.14], [3.58, 12.26, 25.08], [5.08, 1.1, 25.67], [1.78, 5.14, 6.85], [1.78, 3.08, 7.65], [3.56, 4.11, 8.39], [1.78, 3.08, 9.79], [3.56, 4.11, 10.53], [1.78, 5.14, 11.26], [3.56, 4.11, 12.72], [1.78, 5.14, 13.45], [1.78, 3.09, 14.18], [1.78, 5.14, 15.63], [1.78, 3.09, 16.36], [3.56, 4.11, 17.09], [1.78, 3.09, 18.54], [3.56, 4.11, 19.27], [1.78, 5.14, 20.0], [3.61, 4.02, 21.58], [1.82, 5.22, 22.16], [1.52, 3.26, 22.94], [2.0, 5.27, 24.39], [1.85, 3.24, 24.96], [3.64, 3.73, 25.72], [0.0, 8.23, 6.85], [7.12, 6.16, 7.65], [1.78, 7.2, 8.39], [0.0, 6.17, 9.79], [1.78, 7.2, 10.53], [7.12, 8.23, 11.26], [1.78, 7.2, 12.72], [0.0, 8.23, 13.45], [0.0, 6.17, 14.18], [0.0, 8.23, 15.63], [0.0, 6.17, 16.36], [1.78, 7.2, 17.09], [0.0, 6.17, 18.54], [1.78, 7.2, 19.27], [0.0, 8.23, 20.0], [1.72, 7.22, 21.4], [7.11, 8.23, 22.21], [0.09, 6.13, 23.0], [6.98, 8.33, 24.31], [0.09, 6.29, 25.1], [1.74, 7.34, 25.92], [5.35, 5.14, 6.85], [5.34, 3.08, 7.65], [0.0, 4.11, 8.39], [5.34, 3.08, 9.79], [7.12, 4.11, 10.53], [5.34, 5.14, 11.26], [7.12, 4.11, 12.72], [5.34, 5.14, 13.45], [5.34, 3.09, 14.18], [5.34, 5.14, 15.63], [5.34, 3.09, 16.36], [7.12, 4.11, 17.09], [5.34, 3.09, 18.54], [0.0, 4.11, 19.27], [5.34, 5.14, 20.0], [7.03, 4.14, 21.39], [5.36, 5.13, 22.26], [5.46, 2.98, 23.16], [5.32, 5.32, 24.47], [5.62, 3.13, 25.45], [0.2, 4.37, 25.81], [3.56, 8.23, 6.85], [3.56, 6.16, 7.65], [5.34, 7.2, 8.39], [3.56, 6.17, 9.79], [5.34, 7.2, 10.53], [3.56, 8.23, 11.26], [5.34, 7.2, 12.72], [3.56, 8.23, 13.45], [3.56, 6.17, 14.18], [3.56, 8.23, 15.63], [3.56, 6.17, 16.36], [5.34, 7.2, 17.09], [3.56, 6.17, 18.54], [5.34, 7.2, 19.27], [3.56, 8.23, 20.0], [5.46, 7.13, 21.47], [3.64, 8.21, 22.11], [3.57, 6.24, 22.78], [3.96, 8.06, 24.73], [3.6, 6.09, 25.28], [5.9, 7.18, 26.48], [1.78, 11.31, 6.85], [1.78, 9.25, 7.65], [3.56, 10.28, 8.39], [1.78, 9.25, 9.79], [3.56, 10.28, 10.53], [1.78, 11.31, 11.26], [3.56, 10.28, 12.72], [1.78, 11.31, 13.45], [1.78, 9.26, 14.18], [1.78, 11.31, 15.63], [1.78, 9.26, 16.36], [3.56, 10.28, 17.09], [1.78, 9.26, 18.54], [3.56, 10.28, 19.27], [1.78, 11.31, 20.0], [3.48, 10.3, 21.37], [1.87, 11.31, 22.2], [1.99, 9.1, 23.03], [1.66, 11.31, 24.29], [1.95, 9.21, 25.07], [3.46, 10.27, 25.96], [5.35, 11.31, 6.85], [5.34, 9.25, 7.65], [0.0, 10.28, 8.39], [5.34, 9.25, 9.79], [7.12, 10.28, 10.53], [5.34, 11.31, 11.26], [7.12, 10.28, 12.72], [5.34, 11.31, 13.45], [5.34, 9.26, 14.18], [5.34, 11.31, 15.63], [5.34, 9.26, 16.36], [7.12, 10.28, 17.09], [5.34, 9.26, 18.54], [0.0, 10.28, 19.27], [5.34, 11.31, 20.0], [0.16, 10.27, 21.55], [5.44, 11.28, 22.2], [5.28, 9.29, 22.69], [5.64, 11.06, 24.68], [5.49, 9.22, 25.55], [0.52, 9.93, 26.27], [0.29, 12.02, 46.77], [2.48, 2.23, 46.92], [3.86, 6.49, 46.65], [3.71, 9.07, 46.15], [0.4, 2.9, 46.41], [1.48, 5.11, 46.05], [4.86, 11.2, 46.23], [6.29, 6.38, 45.72], [2.44, 6.41, 45.83], [6.05, 12.33, 45.95], [2.67, 0.22, 46.0], [1.52, 7.76, 46.07], [5.46, 1.51, 45.92], [3.87, 3.64, 45.87], [0.29, 9.82, 45.46], [6.52, 11.97, 44.4], [5.94, 4.37, 44.69], [2.92, 6.32, 44.26], [5.38, 8.48, 44.5], [2.4, 10.15, 44.43], [1.1, 2.24, 44.08], [4.59, 11.0, 43.34], [1.1, 4.76, 43.36], [3.16, 0.63, 43.4], [7.01, 6.91, 43.15], [5.84, 1.99, 43.28], [6.0, 8.18, 43.0], [2.34, 2.0, 43.06], [2.31, 8.15, 42.83], [3.37, 3.25, 43.19], [6.83, 9.51, 42.59], [4.57, 5.31, 42.67], [0.99, 11.63, 42.62], [4.89, 7.81, 41.86], [5.95, 0.1, 41.68], [1.7, 1.81, 41.54], [6.66, 4.07, 41.53], [2.4, 5.79, 41.4], [3.47, 10.41, 41.22], [3.72, 0.52, 40.44], [0.17, 6.67, 40.45], [1.64, 8.6, 40.44], [4.82, 2.65, 40.11], [5.97, 10.06, 40.17], [2.37, 10.01, 40.07], [5.93, 3.84, 40.08], [2.41, 3.79, 39.99], [1.26, 11.19, 40.04], [5.2, 5.24, 39.72], [3.73, 7.18, 39.71], [0.16, 0.99, 39.72], [7.03, 3.44, 38.93], [5.97, 8.06, 38.76], [3.09, 9.77, 38.62], [5.27, 12.04, 38.61], [2.39, 1.41, 38.48], [1.33, 6.04, 38.3], [4.63, 2.29, 37.53], [1.07, 8.48, 37.52], [3.15, 4.22, 37.52], [7.09, 10.61, 37.2], [5.95, 5.68, 37.25], [5.98, 11.8, 37.16], [2.42, 5.63, 37.15], [2.38, 11.76, 37.07], [3.54, 6.81, 37.12], [6.72, 0.87, 36.79], [4.63, 8.95, 36.8], [1.07, 2.8, 36.79], [4.89, 11.4, 36.02], [5.95, 3.68, 35.84], [1.7, 5.4, 35.71], [6.66, 7.66, 35.69], [2.4, 9.37, 35.56], [3.47, 1.66, 35.38], [3.72, 4.1, 34.6], [0.17, 10.25, 34.61], [1.64, 12.19, 34.6], [4.82, 6.24, 34.28], [5.97, 1.3, 34.33], [2.37, 1.25, 34.23], [5.93, 7.42, 34.24], [2.41, 7.38, 34.15], [1.26, 2.44, 34.2], [5.2, 8.83, 33.88], [3.73, 10.77, 33.87], [0.16, 4.58, 33.88], [7.03, 7.02, 33.09], [5.97, 11.64, 32.92], [3.09, 1.02, 32.78], [5.27, 3.28, 32.77], [2.37, 5.02, 32.69], [1.29, 9.67, 32.27], [4.61, 5.91, 31.72], [1.0, 12.13, 31.62], [3.14, 7.85, 31.76], [6.97, 1.87, 31.2], [5.97, 9.33, 31.51], [5.9, 3.08, 31.27], [2.51, 9.26, 31.26], [2.39, 3.03, 31.16], [3.63, 10.41, 31.34], [6.66, 4.47, 30.87], [4.59, 0.25, 30.95], [1.12, 6.39, 31.0], [4.7, 2.71, 30.23], [5.9, 7.41, 29.95], [2.04, 9.04, 29.7], [6.65, 10.95, 29.69], [2.2, 0.81, 29.76], [3.28, 5.45, 29.79], [3.98, 7.88, 28.65], [0.33, 1.84, 28.57], [2.04, 3.59, 28.34], [5.43, 9.7, 27.64], [5.92, 5.16, 28.46], [2.44, 5.15, 28.42], [5.83, 11.17, 28.3], [2.14, 11.23, 28.24], [1.1, 6.05, 28.51], [4.47, 11.98, 28.56], [3.75, 1.91, 27.94], [0.31, 8.27, 28.14], [6.82, 12.11, 27.37], [5.75, 3.07, 27.42], [3.51, 5.8, 27.32]], "largest_force_eV_per_A": 0.059}, "notes_on_the_results": {"warnings": ["Sr₃SiO₅'s bare levels, and so the dipole, are those of its partly filled plane, and may be far from a real surface's. So may the line-up, where the crystals hardly bond.", "The joined cell has rearranged, moving an atom of O in Sr₃SiO₅ by 1.5 Å, and another search could end elsewhere.", "Alone, the slab of Sr₃SiO₅ has rearranged, moving an atom of O by 1.3 Å. Its bare levels are that slab's, and the work is measured against it."]}, "run_times": ["structure search with the learned potential PET-MAD and D3 (294 atoms): 1,057 s on 16 vCPUs (AMD EPYC).", "r²SCAN+rVV10 potentials and edges of a bulk crystal in our DFT code, 2 runs (3 to 36 atoms): 7 to 10 s each on 16 vCPUs (AMD EPYC, Intel Xeon).", "HSE06 band edges of a bulk crystal in our DFT code (3 atoms): 8 s on 16 vCPUs (Intel Xeon).", "HSE06 band edges of a bulk crystal in our DFT code (36 atoms): 8 s on 60 vCPUs (AMD EPYC).", "r²SCAN+rVV10 relaxation of a slab in our DFT code, 5 runs (126 to 294 atoms): 149 to 2,219 s each on 16 vCPUs (Intel Xeon).", "r²SCAN+rVV10 single point of a slab in our DFT code, 5 runs (126 to 294 atoms): 171 to 1,356 s each on 16 vCPUs (AMD EPYC, Intel Xeon)."]}